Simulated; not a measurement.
{"formula": "Ra2ScOsO6", "space_group": "Fm-3m", "property": "effective masses", "method": {"name": "r²SCAN without spin–orbit coupling or phonons, as the bare bands' conductivity masses, averaged over each edge's carriers at 300 K", "program": "The DFT code and BoltzTraP2 26.3.1", "known_error": "We have no test on magnets, whose masses depend strongly on the functional."}, "notes": ["The distance to the next band is the least at one k-point, among the states within 0.1 eV of the edge.", "The masses are averaged over magnetic domains.", "Spin–orbit coupling on its heavy atoms can change the masses markedly.", "The moments are held in their order, which a real crystal may have lost at 300 K. Another order, even of nearly the same energy, can halve or double a heavy mass.", "The remaining notes are on the crystal's structure and ground state.", "Nearly all the compounds of Ra from which the hull is built are copies of like elements' compounds, so a missing competing phase is likelier than usual.", "The magnetic orders were compared without spin–orbit coupling, which is strong on Os, and can change which is lowest.", "r²SCAN can choose the wrong magnetic order, or give one to a crystal that really has none."], "caution": "Some of these results are doubtful; see the notes after them.", "structure": {"cell": {"a": 8.257}, "sites": [["Ra", "8c", 0.25, 0.25, 0.25], ["Sc", "4a", 0, 0, 0], ["Os", "4b", 0.5, 0.5, 0.5], ["O", "24e", 0.2592, 0, 0]], "relaxed_in": "r²SCAN", "starting_structure": "a guess, made by putting other elements into another crystal's structure, with its cell estimated from like compounds, by learned potentials and a fit to DFT's volumes"}, "values": {"electron_mass_mₑ": 0.75, "electron_density_of_states_mass_mₑ": 1.3, "effective_density_of_conduction_states_at_300_K_per_cm3": 3.6e+19, "distance_to_the_next_conduction_band_of_its_spin_eV": 0.64, "hole_mass_mₑ": 2.4, "hole_density_of_states_mass_mₑ": 3.5, "effective_density_of_valence_states_at_300_K_per_cm3": 1.7e+20, "distance_to_the_next_valence_band_of_its_spin_eV": 0.32}, "ground_state": {"method": "r²SCAN", "program": "dft", "energy_above_hull_meV_per_atom": 0, "magnetic_order": "antiferromagnetic"}, "notes_on_the_results": {"notes": ["The gap of these bands, 0.58 eV, is well under HSE06's, 1.77, but HSE06 can overstate the gaps of such compounds, so either may be the nearer.", "The real crystal may be a metal, without these band edges.", "The magnetic cell is twice as large as the crystal's primitive cell. That folds the bands, so the next band can be the same one, brought from another wavevector.", "The remaining notes are on the crystal's structure and ground state.", "Without a U, the gap in r²SCAN of a compound with moments on an open d shell can be several times too narrow."]}, "run_times": {"this_property": ["r²SCAN single point with band energies, 5 runs (20 atoms, 150 k-points, spin-polarised): from 29 s (bands at 30 k-points) to 2.2 min (bands at 320 k-points) on 16 vCPUs (Intel Xeon), summing to 6.7 min.", "BoltzTraP2, band interpolation and Boltzmann transport (20 atoms, 8 bands, 324 irreducible k-points): 5 s on 4 vCPUs (AMD EPYC).", "Together these used 1.8 vCPU-hours."]}}